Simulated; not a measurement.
{"series": "Adsorption of trimethylsilyl compounds, Me3SiX, on Ir(111), with a quarter layer of O in fcc hollows (2×2)", "what_changes": "the group X", "about": "These values are gathered from the members' own records, and the series may have further members that aren't given here. A pair of members is compared in the methods that have both. The methods disagree on it if two put it in opposite orders, each by more than any stated margin, and it's otherwise too close to tell if one is within that margin. Signs are counted likewise. A percentage is null where the mean size is within the margin. Agreement between methods doesn't show that they're right.", "quantities": [{"quantity": "adsorption energy, in eV", "methods_and_checks": ["Plane-wave PAW DFT, with one adsorbate in a periodic slab's cell. A learned potential proposed the poses, r²SCAN+rVV10 relaxed the best, and the other functionals took its lowest structure, which they relaxed again on metals and left as it was elsewhere, so another form may be lower in them. Each value is for the lowest structure found in which the adsorbate stays whole, counted from the clean slab and the free adsorbate, and is negative for binding. A member that reacted in every start, or in effect in its lowest structure, is missing. Reactions weren't searched for and no barrier was calculated, so a member with no remark on a lower product may be only metastable too. Members can also differ in their cell, as each one's coverage shows, and unlike surfaces in their slab's thickness and in how fully they're ended."], "members": [{"member": "SiHMe3", "note": "1.0 per nm²; H bonded to the surface's Ir at 1.96 Å; the search also met a lower product of a reaction, at -2.49 eV in r²SCAN+rVV10; its class is unchecked against measurements; its own record has a doubt. ", "r²SCAN+rVV10": -0.71, "rev-vdW-DF2": -0.54, "vdW-DF2": -0.45}, {"member": "SiMe4", "note": "1.0 per nm²; H bonded to the surface's Ir at 1.95 Å; its class is unchecked against measurements", "r²SCAN+rVV10": -0.76, "rev-vdW-DF2": -0.57, "vdW-DF2": -0.46}, {"member": "SiMe3F", "note": "1.0 per nm²; F bonded to the surface's Ir at 2.36 Å; its class is unchecked against measurements", "r²SCAN+rVV10": -0.72, "rev-vdW-DF2": -0.52, "vdW-DF2": -0.5}, {"member": "SiMe3Cl", "note": "1.0 per nm²; Cl bonded to the surface's Ir at 2.53 Å; the search also met a lower product of a reaction, at -1.62 eV in r²SCAN+rVV10; its class is unchecked against measurements", "r²SCAN+rVV10": -0.92, "rev-vdW-DF2": -0.74, "vdW-DF2": -0.56}, {"member": "SiMe3(OH)", "note": "1.0 per nm²; O bonded to the surface's Ir at 2.20 Å, hydrogen-bonded; its class is unchecked against measurements", "r²SCAN+rVV10": -1.23, "rev-vdW-DF2": -1.01, "vdW-DF2": -0.78}, {"member": "SiMe3(OMe)", "note": "1.0 per nm²; O bonded to the surface's Ir at 2.46 Å, with 2 Ir–O bonds of the slab opened; its class is unchecked against measurements", "r²SCAN+rVV10": -0.91, "rev-vdW-DF2": -0.66, "vdW-DF2": -0.27}, {"member": "SiMe3(NMe2)", "note": "1.0 per nm²; H bonded to the surface's Ir at 1.79 Å; the search also met a lower product of a reaction, at -2.17 eV in r²SCAN+rVV10; its class is unchecked against measurements", "r²SCAN+rVV10": -1.37, "rev-vdW-DF2": -1.17, "vdW-DF2": -0.88}, {"member": "SiMe3(NHSiMe3)", "note": "1.0 per nm²; H bonded to the surface's Ir at 1.96 Å, hydrogen-bonded; its class is unchecked against measurements", "r²SCAN+rVV10": -1.27, "rev-vdW-DF2": -1.0, "vdW-DF2": -0.83}], "agreement": {"margin": 0.05, "all methods": {"on_each_member's_sign": {"agree": 8, "disagree": 0}, "on_each_pair's_order": {"agree": 19, "disagree": 3, "too_close_to_tell": 6}}, "rev-vdW-DF2 against r²SCAN+rVV10": {"on_each_member's_sign": {"agree": 8, "disagree": 0}, "on_each_pair's_order": {"agree": 23, "disagree": 0, "too_close_to_tell": 5}, "mean_difference": 0.21, "mean_absolute_difference_as_percent_of_the_mean_size": 21.3, "mean_absolute_difference_in_changes_between_members_as_percent_of_their_mean_size": 13.0}, "vdW-DF2 against r²SCAN+rVV10": {"on_each_member's_sign": {"agree": 8, "disagree": 0}, "on_each_pair's_order": {"agree": 19, "disagree": 3, "too_close_to_tell": 6}, "mean_difference": 0.395, "mean_absolute_difference_as_percent_of_the_mean_size": 40.1, "mean_absolute_difference_in_changes_between_members_as_percent_of_their_mean_size": 52.6}}}]}